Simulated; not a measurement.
{"formula": "SrS2O7", "space_group": "P-1", "property": "dielectric response", "method": {"name": "r²SCAN perturbation theory, at 0 K", "program": "dft", "known_error": "In our tests against measurements, in r²SCAN, electronic permittivities of main-group and closed-shell compounds were typically 4% too high (65 crystals), and static ones under 20 were 4% off (85, mostly measured at room temperature)."}, "notes": ["The indices and the reflectance, at normal incidence, hold well below the gap and above the vibrations, and the polarisability is by Clausius and Mossotti's relation. A single permittivity is a mean over directions, and the single index and the reflectance follow from the mean electronic permittivity. The principal indices are listed lowest first, and the birefringence is their spread.", "Tensors have x along a and y in the plane of a and b, and a Born tensor is that of the atom at its site's listed position, with a row for each direction of the field. An element's sites are numbered in the structure's order.", "The listed frequencies are harmonic, at Γ and transverse, with each degenerate set given once. Stability away from Γ wasn't calculated.", "The remaining notes are on the crystal's structure and ground state.", "The gap in r²SCAN is typically 20 to 30% too narrow, by our tests."], "structure": {"cell": {"a": 5.542, "b": 7.751, "c": 9.45, "alpha": 93.94, "beta": 97.18, "gamma": 109.27}, "sites": [["Sr", "1a", 0, 0, 0], ["Sr", "1h", 0.5, 0.5, 0.5], ["S", "2i", 0.0018, 0.6485, 0.2661], ["S", "2i", 0.3262, 0.7289, 0.8148], ["O", "2i", 0.0764, 0.7949, 0.1769], ["O", "2i", 0.1439, 0.3187, 0.6245], ["O", "2i", 0.122, 0.8065, 0.8165], ["O", "2i", 0.2072, 0.5814, 0.3176], ["O", "2i", 0.2034, 0.5169, 0.8519], ["O", "2i", 0.407, 0.7169, 0.6756], ["O", "2i", 0.4637, 0.1958, 0.0665]], "relaxed_in": "r²SCAN", "starting_structure": "a guess, made by putting other elements into another crystal's structure, and relaxing or resizing it with learned potentials"}, "values": {"static_permittivity": 4.59, "electronic_permittivity": 2.01, "ionic_permittivity": 2.58, "refractive_index": 1.42, "principal_refractive_indices": [1.405, 1.424, 1.429], "birefringence": 0.023, "reflectance_below_the_gap": 0.03, "electronic_polarisability_Å3_per_formula_unit": 11.4, "static_permittivity_tensor": [[4.36, -0.09, 0.33], [-0.09, 4.89, 0.54], [0.33, 0.54, 4.54]], "electronic_permittivity_tensor": [[2.02, 0.02, -0.01], [0.02, 2.03, 0.02], [-0.01, 0.02, 1.99]], "born_charges_e": [{"site": "Sr1", "mean": 2.67, "tensor": [[2.69, -0.02, -0.24], [-0.17, 2.98, -0.09], [0.31, 0.07, 2.36]]}, {"site": "Sr2", "mean": 2.56, "tensor": [[3.01, -0.16, -0.04], [-0.15, 1.71, -0.08], [-0.42, -0.13, 2.95]]}, {"site": "S1", "mean": 3.38, "tensor": [[3.25, -0.11, 0.03], [0.34, 3.6, 0.12], [0, -0.43, 3.28]]}, {"site": "S2", "mean": 3.31, "tensor": [[3.35, 0.27, -0.04], [-0.07, 3.47, 0.26], [-0.2, 0.7, 3.1]]}, {"site": "O1", "mean": -1.37, "tensor": [[-0.8, -0.04, 0.04], [-0.02, -1.98, 0.87], [-0.03, 0.79, -1.35]]}, {"site": "O2", "mean": -1.27, "tensor": [[-1.48, -0.1, 0.6], [-0.05, -0.88, -0.01], [0.71, 0.16, -1.44]]}, {"site": "O3", "mean": -1.29, "tensor": [[-1.79, 0.47, 0.26], [0.66, -1.16, -0.25], [0.32, -0.3, -0.91]]}, {"site": "O4", "mean": -1.31, "tensor": [[-1.86, 0.47, -0.59], [0.22, -0.91, 0.15], [-0.59, 0.32, -1.16]]}, {"site": "O5", "mean": -1.45, "tensor": [[-0.85, -0.49, -0.18], [-0.46, -2.46, -0.43], [-0.17, -0.5, -1.04]]}, {"site": "O6", "mean": -1.27, "tensor": [[-1.17, 0.05, 0.6], [0.04, -0.88, -0.11], [0.61, -0.25, -1.76]]}, {"site": "O7", "mean": -1.34, "tensor": [[-1.5, -0.43, -0.58], [-0.5, -1.14, -0.52], [-0.59, -0.46, -1.38]]}], "infrared_active_frequencies_cm-1": [31, 50, 62, 68, 120, 132, 142, 153, 168, 187, 200, 220, 312, 325, 335, 448, 500, 550, 557, 566, 588, 649, 739, 749, 1063, 1118, 1252, 1264, 1269, 1285], "permittivity_that_each_adds": [0.22, 0.16, 0.29, 0.22, 0.01, 0.01, 0.28, 0.14, 0.17, 0.14, 0.17, 0.21, 0.01, 0.01, 0.03, 0.0, 0.01, 0.01, 0.0, 0.15, 0.02, 0.0, 0.01, 0.11, 0.01, 0.0, 0.0, 0.07, 0.05, 0.05], "other_optical_frequencies_cm-1": [36, 45, 65, 99, 105, 135, 157, 168, 216, 313, 327, 337, 449, 505, 549, 556, 561, 589, 651, 741, 751, 1065, 1127, 1254, 1263, 1265, 1342], "highest_polar_longitudinal_frequency_cm-1": 1348}, "ground_state": {"method": "r²SCAN", "program": "dft", "energy_above_hull_meV_per_atom": 16, "magnetic_order": "none"}, "notes_on_the_results": {"notes": ["Of the 2.58 that the ions add to the mean permittivity, 0.29 comes from the vibration at 62 cm⁻¹ (kinetic energy 77% O and 17% Sr), 0.28 from that at 142 cm⁻¹ (55% Sr and 38% O) and 0.22 from that at 31 cm⁻¹ (49% O, 35% Sr and 17% S). The polar vibrations' mean frequency, weighted by what each adds and taken over inverse squares, is 75 cm⁻¹.", "The lowest optical vibration's kinetic energy is 49% O, 35% Sr and 17% S, and the highest one's 54% O and 46% S.", "The structure's symmetry forbids piezoelectricity."]}, "run_times": {"this_property": ["r²SCAN DFPT Γ-point phonons, permittivity and Born charges with their ground state (20 atoms, 24 k-points, further k-points of its own for the field's response): 44 s on 16 vCPUs (AMD EPYC)."]}}